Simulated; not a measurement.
{"series": "Domain walls in SiC, on its own relaxed lattice", "what_changes": "the wall", "about": "These values are gathered from the members' own records, and the series may have further members that aren't given here. A pair of members is compared in the methods that have both. The methods disagree on it if two put it in opposite orders, each by more than any stated margin, and it's otherwise too close to tell if one is within that margin. Signs are counted likewise. A percentage is null where the mean size is within the margin. Agreement between methods doesn't show that they're right.", "quantities": [{"quantity": "the wall's energy, in mJ/m²", "methods_and_checks": ["Plane-wave PAW DFT at 0 K in the DFT code. r²SCAN+rVV10, r²SCAN and PBEsol each have their own structures, and the LDA and HSE06 are single points on the first's, scaled to their own lattices. No directly measured wall energy was found to check these against."], "members": [{"member": "180° wall on (10-10), the zigzag inversion boundary IDB*", "r²SCAN+rVV10": 481.1, "r²SCAN": 465.0, "PBEsol": 476.9, "LDA": 495.3, "HSE06": 484.0}, {"member": "180° wall on (11-20), the armchair inversion boundary", "r²SCAN+rVV10": 548.7, "r²SCAN": 529.8, "PBEsol": 544.7, "LDA": 564.8, "HSE06": 553.7}, {"member": "180° wall on (21-30), an IDB* with a kink every 2½ cells, whose step moves those kinks", "r²SCAN+rVV10": 540.9, "r²SCAN": 522.4, "PBEsol": 536.7, "LDA": 556.8, "HSE06": 545.2}, {"member": "180° wall on (31-40), an IDB* with a kink every 3½ cells, whose step moves those kinks", "r²SCAN+rVV10": 530.5, "r²SCAN": 512.5, "PBEsol": 526.4, "LDA": 546.2, "HSE06": 534.5}], "agreement": {"margin": 2.0, "all methods": {"on_each_member's_sign": {"agree": 4, "disagree": 0}, "on_each_pair's_order": {"agree": 6, "disagree": 0}}, "r²SCAN against r²SCAN+rVV10": {"on_each_member's_sign": {"agree": 4, "disagree": 0}, "on_each_pair's_order": {"agree": 6, "disagree": 0}, "mean_difference": -17.9, "mean_absolute_difference_as_percent_of_the_mean_size": 3.4, "mean_absolute_difference_in_changes_between_members_as_percent_of_their_mean_size": 4.2}, "PBEsol against r²SCAN+rVV10": {"on_each_member's_sign": {"agree": 4, "disagree": 0}, "on_each_pair's_order": {"agree": 6, "disagree": 0}, "mean_difference": -4.12, "mean_absolute_difference_as_percent_of_the_mean_size": 0.8, "mean_absolute_difference_in_changes_between_members_as_percent_of_their_mean_size": 0.3}, "LDA against r²SCAN+rVV10": {"on_each_member's_sign": {"agree": 4, "disagree": 0}, "on_each_pair's_order": {"agree": 6, "disagree": 0}, "mean_difference": 15.5, "mean_absolute_difference_as_percent_of_the_mean_size": 2.9, "mean_absolute_difference_in_changes_between_members_as_percent_of_their_mean_size": 2.8}, "HSE06 against r²SCAN+rVV10": {"on_each_member's_sign": {"agree": 4, "disagree": 0}, "on_each_pair's_order": {"agree": 6, "disagree": 0}, "mean_difference": 4.05, "mean_absolute_difference_as_percent_of_the_mean_size": 0.8, "mean_absolute_difference_in_changes_between_members_as_percent_of_their_mean_size": 3.1}}}, {"quantity": "the barrier to one step of the whole wall, in mJ/m²", "methods_and_checks": ["Plane-wave PAW DFT at 0 K in the DFT code. r²SCAN+rVV10, r²SCAN and PBEsol each have their own structures, and the LDA and HSE06 are single points on the first's, scaled to their own lattices. These barriers are for a periodic cell, and none has been checked against a measurement. In AlN eight defects' effects on one changed by 100% of their mean size, on average, in a cell of twice the area."], "members": [{"member": "180° wall on (10-10), the zigzag inversion boundary IDB*", "r²SCAN+rVV10": 998.7, "r²SCAN": 999.6, "PBEsol": 929.0, "LDA": 957.4, "HSE06": 1018.5}, {"member": "180° wall on (11-20), the armchair inversion boundary", "r²SCAN+rVV10": 586.2, "r²SCAN": 587.3, "PBEsol": 543.9, "LDA": 561.3, "HSE06": 596.0}, {"member": "180° wall on (21-30), an IDB* with a kink every 2½ cells, whose step moves those kinks", "r²SCAN+rVV10": 382.8, "r²SCAN": 383.4, "PBEsol": 355.3, "LDA": 366.2, "HSE06": 389.8}, {"member": "180° wall on (31-40), an IDB* with a kink every 3½ cells, whose step moves those kinks", "r²SCAN+rVV10": 281.3, "r²SCAN": 281.5, "PBEsol": 263.5, "LDA": 269.1, "HSE06": 286.4}], "agreement": {"margin": 2.0, "all methods": {"on_each_member's_sign": {"agree": 4, "disagree": 0}, "on_each_pair's_order": {"agree": 6, "disagree": 0}}, "r²SCAN against r²SCAN+rVV10": {"on_each_member's_sign": {"agree": 4, "disagree": 0}, "on_each_pair's_order": {"agree": 6, "disagree": 0}, "mean_difference": 0.7, "mean_absolute_difference_as_percent_of_the_mean_size": 0.1, "mean_absolute_difference_in_changes_between_members_as_percent_of_their_mean_size": 0.1}, "PBEsol against r²SCAN+rVV10": {"on_each_member's_sign": {"agree": 4, "disagree": 0}, "on_each_pair's_order": {"agree": 6, "disagree": 0}, "mean_difference": -39.3, "mean_absolute_difference_as_percent_of_the_mean_size": 7.0, "mean_absolute_difference_in_changes_between_members_as_percent_of_their_mean_size": 7.2}, "LDA against r²SCAN+rVV10": {"on_each_member's_sign": {"agree": 4, "disagree": 0}, "on_each_pair's_order": {"agree": 6, "disagree": 0}, "mean_difference": -23.8, "mean_absolute_difference_as_percent_of_the_mean_size": 4.2, "mean_absolute_difference_in_changes_between_members_as_percent_of_their_mean_size": 4.1}, "HSE06 against r²SCAN+rVV10": {"on_each_member's_sign": {"agree": 4, "disagree": 0}, "on_each_pair's_order": {"agree": 6, "disagree": 0}, "mean_difference": 10.4, "mean_absolute_difference_as_percent_of_the_mean_size": 1.9, "mean_absolute_difference_in_changes_between_members_as_percent_of_their_mean_size": 2.0}}}]}